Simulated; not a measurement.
{"material": "amorphous Si₈₂Sc₁₈ oxide", "family": "silicate, aluminate and oxynitride glasses", "design": {"Al": 0, "Mg": 0, "Sr": 0, "La": 0, "Y": 0, "Sc": 18, "Ta": 0, "Ti": 0, "nitrogen": 0}, "nominal_atomic_percent": {"Si": 28.18, "Sc": 6.19, "O": 65.64}, "method": "One small cell of this glass, which a learned potential quenched from the melt. r²SCAN in the DFT code relaxed the atoms without spin, in a cell whose volume the potential had set, and HSE06 was run on the result. A gap lies between a cell's highest filled and lowest empty levels at Γ, so tail and defect states count. The formation energy is from the elements' crystals and O₂ and N₂ molecules, with no correction. The quench is many orders of magnitude faster than any real melt's, and the glass has no hydrogen or pores, so a deposited film may be denser or lighter. This composition may crystallise or unmix when it is really melted.", "check_against_measurements": "None of these values has been checked against measurements.", "atoms_in_the_cell": {"O": 53, "Sc": 6, "Si": 22}, "shows_crystalline_order": false, "formation_energy_ev_per_atom": -3.045, "r2scan_gap_ev": 3.975, "hse06_gap_ev": 5.344, "relaxation": {"converged": true, "steps": 9, "energy_change_ev": -0.121, "largest_force_left_ev_per_angstrom": 0.018}, "structure_from_the_learned_potential": {"cubic_cell_side_angstrom": 10.621, "positions_angstrom": {"O": [[8.009, 3.023, 6.866], [7.397, 5.909, 3.438], [10.445, 7.369, 0.708], [4.003, 7.656, 0.004], [3.259, 6.841, 2.262], [6.434, 4.295, 5.332], [0.658, 8.593, 5.299], [2.192, 9.074, 7.931], [4.842, 1.011, 0.793], [5.173, 0.691, 3.454], [1.845, 5.983, 9.507], [1.31, 0.94, 8.768], [5.993, 4.37, 8.069], [9.735, 1.693, 9.984], [0.776, 4.588, 7.592], [8.171, 8.335, 2.8], [5.048, 10.227, 9.184], [10.336, 2.61, 2.88], [1.782, 0.773, 4.05], [6.696, 10.094, 1.652], [8.336, 5.483, 7.532], [0.741, 9.386, 10.024], [5.441, 9.582, 5.497], [4.887, 5.022, 3.424], [2.979, 2.997, 3.868], [5.877, 7.399, 1.871], [8.094, 6.343, 0.933], [5.685, 6.911, 5.101], [10.386, 9.87, 7.485], [2.322, 5.431, 5.673], [8.756, 7.422, 9.217], [0.999, 9.185, 2.111], [6.358, 1.507, 5.632], [1.788, 2.723, 6.087], [1.166, 3.384, 9.809], [7.071, 1.196, 9.937], [3.438, 4.056, 7.66], [9.976, 5.25, 9.882], [0.024, 7.184, 7.324], [2.118, 4.447, 1.885], [8.001, 3.579, 9.492], [8.049, 2.726, 4.084], [1.406, 1.366, 0.772], [3.801, 1.036, 5.664], [4.785, 2.227, 9.038], [3.259, 8.18, 4.874], [4.144, 9.38, 2.12], [8.622, 8.073, 6.54], [4.333, 4.596, 10.135], [9.259, 9.713, 0.891], [4.223, 7.7, 7.126], [8.691, 0.439, 3.066], [8.163, 2.455, 1.373]], "Sc": [[3.003, 5.088, 3.561], [2.987, 5.635, 0.455], [1.562, 2.517, 2.341], [1.903, 9.406, 3.767], [2.123, 7.398, 6.484], [3.973, 8.676, 8.884]], "Si": [[8.253, 2.227, 10.37], [4.353, 7.828, 1.59], [7.586, 4.105, 8.013], [4.741, 8.105, 5.619], [9.309, 6.583, 10.519], [5.227, 0.53, 5.074], [0.095, 8.967, 0.817], [5.447, 1.005, 9.867], [8.841, 2.076, 2.832], [6.094, 5.512, 4.333], [2.585, 1.861, 4.963], [8.989, 6.921, 7.695], [5.223, 0.018, 1.997], [7.22, 2.88, 5.444], [0.742, 1.833, 10.018], [10.181, 8.613, 6.492], [0.776, 4.834, 9.207], [8.222, 9.826, 2.127], [2.11, 4.177, 6.75], [7.398, 6.992, 2.251], [4.624, 3.825, 8.769], [0.996, 9.997, 8.565]]}}, "structure_relaxed_by_dft": {"cubic_cell_side_angstrom": 10.621, "positions_angstrom": {"O": [[8.007, 3.015, 6.828], [7.396, 5.928, 3.479], [10.469, 7.385, 0.712], [4.055, 7.644, 10.616], [3.299, 6.857, 2.266], [6.421, 4.294, 5.318], [0.587, 8.576, 5.358], [2.196, 9.058, 7.955], [4.869, 1.037, 0.766], [5.173, 0.719, 3.416], [1.873, 5.958, 9.531], [1.337, 0.944, 8.755], [6.002, 4.362, 8.06], [9.751, 1.656, 9.986], [0.776, 4.559, 7.627], [8.202, 8.347, 2.803], [5.043, 10.224, 9.181], [10.34, 2.632, 2.806], [1.729, 0.747, 4.128], [6.732, 10.112, 1.633], [8.329, 5.468, 7.532], [0.776, 9.406, 10.053], [5.386, 9.591, 5.441], [4.888, 4.983, 3.384], [2.89, 3.004, 3.835], [5.911, 7.396, 1.876], [8.134, 6.318, 0.989], [5.587, 6.91, 5.052], [10.368, 9.861, 7.541], [2.309, 5.436, 5.695], [8.716, 7.396, 9.268], [0.967, 9.209, 2.15], [6.368, 1.51, 5.589], [1.783, 2.723, 6.101], [1.166, 3.376, 9.875], [7.082, 1.176, 9.889], [3.435, 4.063, 7.665], [9.995, 5.262, 9.889], [0.005, 7.179, 7.394], [2.144, 4.491, 1.847], [8.033, 3.542, 9.454], [8.066, 2.752, 4.043], [1.425, 1.331, 0.769], [3.81, 1.096, 5.626], [4.792, 2.216, 9.001], [3.172, 8.205, 4.918], [4.201, 9.389, 2.068], [8.589, 8.071, 6.624], [4.357, 4.567, 10.131], [9.268, 9.73, 0.884], [4.213, 7.706, 7.114], [8.723, 0.439, 3.068], [8.15, 2.4, 1.341]], "Sc": [[3.004, 5.106, 3.537], [3.052, 5.641, 0.44], [1.556, 2.589, 2.255], [1.771, 9.429, 3.847], [2.118, 7.387, 6.527], [4.008, 8.672, 8.899]], "Si": [[8.266, 2.193, 10.344], [4.387, 7.833, 1.586], [7.586, 4.072, 7.992], [4.689, 8.124, 5.596], [9.324, 6.573, 10.556], [5.212, 0.554, 5.032], [0.096, 8.986, 0.83], [5.461, 1.017, 9.842], [8.854, 2.074, 2.796], [6.063, 5.508, 4.311], [2.555, 1.882, 4.95], [8.973, 6.898, 7.751], [5.254, 0.033, 1.963], [7.227, 2.883, 5.403], [0.756, 1.809, 10.026], [10.144, 8.597, 6.572], [0.795, 4.814, 9.237], [8.241, 9.835, 2.128], [2.1, 4.168, 6.762], [7.425, 7.002, 2.279], [4.631, 3.816, 8.756], [1.007, 9.999, 8.579]]}}, "run_times": ["a learned potential's quench at 7 K/ps in LAMMPS, 4 melts to a run, 4 runs (399 to 401 atoms): 3,540 to 5,310 s each on 4 vCPUs (AMD EPYC).", "a learned potential's quench of 6 small cells in LAMMPS (79 atoms): 218 s on 4 vCPUs (AMD EPYC).", "r²SCAN relaxation, 6 runs (79 to 81 atoms): 28 to 100 s each on 16 vCPUs (AMD EPYC, Intel Xeon).", "r²SCAN single point, 6 runs (79 to 81 atoms): 6 to 14 s each on 16 vCPUs (AMD EPYC, Intel Xeon).", "HSE06 single point, 6 runs (79 to 81 atoms): 18 to 25 s each on 16 vCPUs (AMD EPYC)."]}